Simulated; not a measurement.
{"formula": "Ba3Ru2TaO9", "space_group": "P6_3/mmc", "property": "lattice thermal conductivity", "of": {"temperature_K": 300}, "method": {"name": "harmonic phonons by finite displacements in r²SCAN", "program": "Our DFT code for the forces and phonopy 4.13 for the interpolation, with our own scripts for the force constants and sums", "known_error": "In our tests of r²SCAN, 11 of 136 crystals with a measured structure had an imaginary mode, and in 7 crystals whose lowest mode was at 20i to 73i cm⁻¹, VASP's lay within 9 cm⁻¹ of it."}, "notes": ["The electrons are smeared by 0.15 eV, which weakens any anomaly that comes from the Fermi surface.", "The k-points can move a metal's low modes far: in our tests a denser mesh raised one by half in one metal, and made a large imaginary one real in another.", "The spectrum is that of this magnetic state, and weak moments that the real metal lacks could hide an instability.", "The values leave out spin–orbit coupling.", "The remaining notes are on the crystal's structure and ground state.", "Without a U, r²SCAN can turn an insulating oxide or halide with moments into a metal.", "r²SCAN can give a metal moments that are too large, or that the real one lacks, and can choose the wrong order."], "caution": "Some of these results are doubtful; see the notes after them.", "values": {"conductivity_W_per_m_K": null}, "structure": {"cell": {"a": 5.753, "c": 14.173}, "sites": [["Ba", "2b", 0, 0, 0.25], ["Ba", "4f", "1/3", "2/3", 0.0945], ["Ru", "4f", "1/3", "2/3", 0.6636], ["Ta", "2a", 0, 0, 0], ["O", "6h", 0.5084, 0.0168, 0.25], ["O", "12k", 0.1639, 0.3278, 0.5802]], "relaxed_in": "r²SCAN", "starting_structure": "a guess, made by putting other elements into another crystal's structure, and relaxing or resizing it with learned potentials"}, "ground_state": {"method": "r²SCAN", "program": "our DFT code", "energy_above_hull_meV_per_atom": 0, "magnetic_order": "ferromagnetic", "kind_of_order_is_decided_in_this_method": false}, "notes_on_the_results": {"notes": ["No conductivity was calculated, since the Boltzmann equation needs every phonon to be real.", "There are imaginary modes at 2 of the 4 wavevectors that were calculated. The lowest calculated mode is 61i cm⁻¹ at L. It has 62% of its kinetic energy on O and 38% on Ba, and moves the atoms mostly perpendicular to c. O moves furthest. So in r²SCAN the crystal would distort at 0 K, but that functional can invent such a mode in a magnetic metal. In our test it gave a stable ferromagnet (hcp Co) a mode of about 250i cm⁻¹ in two codes, where PBEsol has a real one at 266 cm⁻¹.", "The remaining notes are on the crystal's structure and ground state.", "The magnetic order is undecided, since the lowest states are too close to rank with confidence.", "The Ru ions lie on a symmetry axis and, by a rough count from the net moment, may have their d level partly filled, and no run started from a Jahn–Teller distortion that alternates from ion to ion. So r²SCAN could have missed a gap that needs such a distortion, or an order of the orbitals or charges."]}, "run_times": {"this_property": ["Our DFT code, r²SCAN single point, 51 runs (spin-polarised): from 29 s (30 atoms, 192 k-points) to 7.2 min (60 atoms, 96 k-points) on 16 vCPUs, summing to 3.7 h.", "Our DFT code, r²SCAN single point, 29 runs (60 atoms, 200 k-points, spin-polarised): 4.0 to 7.5 min each on 32 vCPUs (AMD EPYC), summing to 2.9 h.", "phonopy, phonon spectrum and thermal properties from given force constants (30 atoms): 4 s on 4 vCPUs (AMD EPYC).", "phonopy, phonon density of states from given force constants (30 atoms): 3 s on 4 vCPUs (AMD EPYC).", "Together these used 152 vCPU-hours."]}}